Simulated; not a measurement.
{"property": "local vibrational modes of a defect", "host": "monoclinic ZrO₂", "formula": "ZrO2", "defect": "Li on a site of Zr", "symbol": "Li_Zr", "charge": "-1", "space_group_of_the_host": "P2_1/c", "series": ["Local modes of an atom on a site of Zr in monoclinic ZrO₂", "Local modes of Li_Zr in monoclinic ZrO₂, by charge", "Local modes of Li_Zr(-1) across hosts"], "method": "Every value is calculated by DFT, and not measured, in the plane-wave PAW program VASP 6.6.1, and is in the meta-GGA r²SCAN unless it's under another method's name. The cell has 72 sites, on the lattice of r²SCAN in our DFT code, with one mean-value k-point, a cutoff of 500 eV and the PAW files Li_sv_GW, O_GW_new and Zr_sv_GW. Its charge has a uniform background, and its forces no correction for that. Each run began with a rough one in PBEsol, from neutral atoms, whose mismatch in charge can set off a BRMIX warning there. The form and spin that it starts from were the lowest at this charge in HSE06, in a search of many sites, shapes and spins in our DFT code, in which this charge is stable for some Fermi levels. That leaves out states whose carrier spreads into the host's bands. Such a search misses a lower form in about 4% of cases. r²SCAN relaxed that start, and moved each light atom (Li#2 and O#1) by ±0.02 Å along three axes. The other force constants began as the perfect supercell's in r²SCAN, with guessed springs for new bonds. Those that a local mode needs were then calculated, by further moves along it, until at least 95% of it lay along calculated moves. That analysis is by our own code. To compare methods, the screened hybrid HSE06 and the GGAs PBEsol and RPBE were each set to relax the defect in that cell, and to move it there along the highest of those modes, up to three (only the highest of a degenerate set), allowing for a small change in their shape. All keep that one lattice. Each method's own would change its values. There is no dispersion term, spin–orbit coupling, temperature or zero-point expansion of the lattice.", "lab_check": "For modes of heavier atoms, r²SCAN passed a check against 45 measured lines in semiconductors, with none in an oxide. It found no mode for one. Its harmonic values of the rest were 2.0% off on average and 9% at worst, and its changes between defects in one host were 8% off, with the right sign in 269 of the 270 that were over 3%. HSE06 was about 2% off, and PBEsol and RPBE 3 to 4% too low. Over both H and heavier atoms, 45 isotope shifts were 4.6% off. Most of the measured lines were read in abstracts, reviews and tables, and no mode in a gap of the host's bands was among them.", "known_error": "In 95 defects in oxides, nitrides and other crystals with wide gaps, a cell of about twice this size changed local modes by 0.5% on average and 2.6% at most, but for one that relaxed otherwise. A 2×2×2 k-mesh changed those of about 120 defects by 0.2% on average and 3% at most. Harder PAW files at 950 eV changed 115 defects' modes by 0.5% on average and 7% at most. Moving every atom changed three defects' by at most 0.2%. A mode near a band's edge can count as local in one cell and not in another, and one can be missed if it's weakly localised, above all in a gap, or if it lies mostly on a displaced neighbour. Under 1,000 cm⁻¹ HSE06's values, which come from its forces, are now and then rough. ", "definitions": "A local mode here lies outside the perfect crystal's phonon bands (over 1% above their top, or in a gap and 2.5% clear of them), and has at least 30% of its kinetic energy on the light atoms and their neighbours. The defect's other atoms may have modes of their own, which are given apart, and only where they were calculated and lie over 2% above the bands. The point group is that of the atoms within about 3 Å of the defect, to 0.05 Å. Modes that it makes degenerate are given as one, at their mean, since the cell's shape and its k-points can split them, and can lower the point group too. Wavenumbers are harmonic unless they're called anharmonic, and are for each element's commonest isotope. Whether a mode shows in infrared absorption or Raman scattering isn't calculated. A light atom's force constants and own wavenumbers are with every other atom held, along its three principal axes, and aren't lines of a spectrum. Its quartiles are those of the wavenumbers among which its kinetic energy along that axis is shared once all atoms move. Inside the host's bands these are rough, since they rest mostly on the perfect crystal's force constants, and are no sharp lines. A small v is a vacancy.", "notes": ["In the search this charge was stable over less than 0.15 eV of Fermi levels in HSE06, so it may not occur in equilibrium."], "structure_in_r²SCAN": {"shape": "One Li lies 0.34 Å from a 7-fold site of Zr, with 5 O at 1.95 to 2.29 Å. Of the host's other atoms, these have drawn together: O–O from 2.80 to 1.48 Å. Of the host's other atoms, these have drawn apart: Zr–O from 2.16 to 2.98 Å.", "point_group": "C1", "atoms_Å": {"O#1": "0.000 0.000 0.000", "Li#2": "-0.974 1.401 -1.532", "O#3": "0.065 -0.390 -1.426", "O#4": "0.738 2.252 -1.129", "O#5": "-1.743 2.625 -2.957", "Zr#6": "-1.549 -1.107 1.094", "Zr#7": "1.470 1.542 0.623", "O#8": "-2.225 2.678 -0.196"}, "largest_force_left_eV/Å": 0.004}, "electrons_in_r²SCAN": {"net_spin_μB": 0, "least_gap_within_one_spin_at_the_k_point_eV": 3.56, "energies_of_other_net_spins_above_it_unrelaxed_eV": {"2 μB": 3.03}}, "top_of_the_host's_phonon_bands_in_r²SCAN": "806 cm⁻¹, from the force constants of a perfect cell of 144 sites. Those lack the long-range field of the longest longitudinal optical waves, which may lie higher, or in a gap. Without that field a gap among the optical bands can also close, and a mode in it then isn't listed.", "local_modes": [{"r²SCAN_wavenumber_cm⁻¹": 869, "degeneracy": 1, "lies": "8% above the host's phonon bands", "motion": "It mainly stretches O#3–O#1.", "shares_of_its_kinetic_energy": {"O#1": 0.51, "O#3": 0.48}, "moves_for_a_longest_of_1": {"O#1": "-0.05 0.25 0.97", "O#3": "0.13 -0.31 -0.91"}, "changes_of_bonds_with_those_moves": {"Li#2–O#3": 0.3, "O#1–Li#2": 0.49, "O#1–O#3": 1.96, "O#1–Zr#6": -0.41, "O#1–Zr#7": -0.42}, "isotopes_in_r²SCAN": [{"change": "¹⁸O in place of ¹⁶O at O#1", "wavenumber_cm⁻¹": 844, "shift_cm⁻¹": -25.1}, {"change": "¹⁸O in place of ¹⁶O at O#3", "wavenumber_cm⁻¹": 846, "shift_cm⁻¹": -23.6}], "by_method_cm⁻¹": {"r²SCAN": 869, "HSE06": 951, "PBEsol": 871, "RPBE": 839}, "methods'_range_as_%_of_their_mean": 12.7}], "light_atoms_in_r²SCAN": [{"atom": "Li#2", "neighbours_Å": {"O#4": 1.953, "O#5": 2.03, "O#3": 2.074, "O#8": 2.232, "O#1": 2.293}, "principal_axes": [{"axis": "-0.84 0.31 -0.45", "force_constant_eV/Å²": 4.19, "own_wavenumber_cm⁻¹": 403, "quartiles_cm⁻¹": [400, 400, 410]}, {"axis": "0.38 0.92 -0.08", "force_constant_eV/Å²": 2.66, "own_wavenumber_cm⁻¹": 321, "quartiles_cm⁻¹": [270, 300, 340]}, {"axis": "0.39 -0.24 -0.89", "force_constant_eV/Å²": 1.56, "own_wavenumber_cm⁻¹": 246, "quartiles_cm⁻¹": [200, 210, 260]}]}, {"atom": "O#1", "neighbours_Å": {"O#3": 1.48, "Zr#6": 2.196, "Zr#7": 2.219, "Li#2": 2.293}, "principal_axes": [{"axis": "-0.11 0.17 0.98", "force_constant_eV/Å²": 24.4, "own_wavenumber_cm⁻¹": 644, "quartiles_cm⁻¹": [200, 870, 870]}, {"axis": "0.76 0.65 -0.02", "force_constant_eV/Å²": 14.4, "own_wavenumber_cm⁻¹": 495, "quartiles_cm⁻¹": [440, 510, 530]}, {"axis": "-0.64 0.74 -0.20", "force_constant_eV/Å²": 4.17, "own_wavenumber_cm⁻¹": 266, "quartiles_cm⁻¹": [190, 240, 300]}]}], "bonds_by_method_Å": {"mean from Li#2 to O#4 and O#5": {"r²SCAN": 1.991, "HSE06": 1.985, "PBEsol": 1.998, "RPBE": 1.989}, "O#1–O#3": {"r²SCAN": 1.48, "HSE06": 1.452, "PBEsol": 1.467, "RPBE": 1.488}}, "host_crystal": {"primitive_cell_Å": ["5.1534 0.0000 -0.0098", "0.0000 5.2249 0.0000", "-0.8617 0.0000 5.2606"], "supercell_matrices": {"72 sites": [[-1, 1, 1], [-1, -1, 1], [1, 0, 2]]}}, "run_times": ["r²SCAN relaxation, force constants and local modes, in VASP, in the small cell (72 atoms): 3,197 s on 16 vCPUs (AMD EPYC).", "HSE06 relaxation and displacements, in VASP, in the small cell (72 atoms): 3,161 s on 32 vCPUs (Intel Xeon).", "PBEsol relaxation and displacements, in VASP, in the small cell (72 atoms): 527 s on 16 vCPUs (AMD EPYC).", "RPBE relaxation and displacements, in VASP, in the small cell (72 atoms): 405 s on 16 vCPUs (Intel Xeon).", "r²SCAN single point at another spin, in VASP, in the small cell (72 atoms): 230 s on 16 vCPUs (AMD EPYC)."]}